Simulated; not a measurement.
{"material": "amorphous Ge₂₅Si₆Se₆₉", "family": "chalcogenide glasses", "design": {"Ge": 25, "As": 0, "Sb": 0, "Si": 6, "Ga": 0, "chalcogens": {"Se": 100}}, "nominal_atomic_percent": {"Ge": 25, "Si": 6, "Se": 69.0}, "method": "One small cell of this glass, which a learned potential quenched from the melt. r²SCAN-D3 in the DFT code relaxed the atoms without spin, in a cell whose volume the potential had set, and HSE06 was run on the result. A gap lies between a cell's highest filled and lowest empty levels at Γ. The gap without tail states leaves about four orbitals per hundred atoms out of each band. The formation energy is from the elements' crystals, with no correction. The quench is many orders of magnitude faster than any real melt's, and the glass has no hydrogen or pores, so a deposited film may be denser or lighter. This composition may crystallise or unmix when it is really melted. In tests r²SCAN-D3 lowered the potential's resting cells by 20 to 75 meV/atom, so the potential's structures are approximate.", "check_against_measurements": "None of these values has been checked against measurements.", "atoms_in_the_cell": {"Ge": 20, "Se": 55, "Si": 4}, "shows_crystalline_order": false, "formation_energy_ev_per_atom": -0.203, "r2scan_gap_ev": 0.936, "r2scan_gap_without_tail_states_ev": 1.675, "hse06_gap_ev": 1.418, "hse06_gap_without_tail_states_ev": 2.233, "relaxation": {"converged": true, "steps": 31, "energy_change_ev": -1.544, "largest_force_left_ev_per_angstrom": 0.056}, "structure_from_the_learned_potential": {"cubic_cell_side_angstrom": 13.785, "positions_angstrom": {"Ge": [[6.594, 1.821, 10.132], [13.4, 12.389, 11.307], [11.273, 11.682, 1.816], [2.661, 10.434, 12.731], [0.297, 12.533, 2.814], [3.411, 7.36, 10.042], [2.438, 5.435, 12.239], [10.015, 6.755, 10.848], [8.568, 3.462, 5.269], [8.543, 7.032, 0.28], [2.243, 7.168, 2.929], [3.962, 12.253, 5.842], [5.876, 1.529, 6.307], [8.518, 10.703, 0.763], [10.984, 8.425, 8.005], [11.0, 4.247, 3.56], [7.239, 0.313, 13.395], [11.26, 12.091, 9.006], [8.577, 3.783, 12.483], [3.209, 10.097, 3.069]], "Se": [[2.477, 12.052, 1.907], [0.528, 0.817, 11.419], [7.367, 4.041, 10.467], [2.262, 9.686, 7.795], [6.493, 0.375, 1.907], [9.079, 3.112, 7.578], [5.449, 1.24, 12.148], [9.953, 8.533, 4.594], [1.702, 8.874, 4.45], [10.694, 4.66, 11.734], [9.25, 1.574, 13.16], [7.375, 11.782, 12.741], [0.694, 0.084, 4.741], [11.867, 8.366, 5.794], [7.417, 8.724, 1.56], [4.444, 1.265, 1.412], [11.2, 4.557, 1.216], [12.925, 7.948, 9.282], [2.617, 7.348, 7.836], [9.944, 2.136, 3.858], [9.561, 6.591, 8.505], [0.215, 10.748, 12.892], [4.149, 0.655, 4.963], [0.315, 6.477, 1.776], [4.939, 2.092, 8.426], [0.424, 4.208, 12.336], [5.212, 8.905, 10.07], [11.816, 8.28, 11.333], [8.105, 7.73, 11.834], [13.557, 11.558, 9.082], [9.366, 5.623, 4.593], [11.112, 0.045, 7.351], [3.88, 5.081, 10.413], [1.563, 12.067, 6.03], [5.08, 10.736, 4.375], [3.483, 4.464, 0.336], [0.667, 2.621, 2.102], [11.053, 12.789, 11.264], [9.687, 10.374, 8.481], [13.023, 4.448, 4.819], [10.822, 6.881, 1.044], [5.2, 11.937, 7.883], [7.693, 0.01, 5.965], [2.807, 5.147, 3.991], [7.491, 4.902, 0.524], [3.838, 8.287, 1.616], [10.745, 10.138, 0.095], [1.911, 7.773, 11.858], [8.175, 0.097, 9.657], [3.093, 11.933, 10.771], [12.57, 13.583, 1.278], [12.738, 10.652, 3.365], [2.071, 0.897, 13.209], [6.24, 3.485, 4.989], [9.079, 12.194, 2.56]], "Si": [[8.989, 0.826, 7.646], [1.67, 3.085, 0.092], [3.91, 10.556, 9.16], [0.747, 4.675, 3.118]]}}, "structure_relaxed_by_dft": {"cubic_cell_side_angstrom": 13.785, "positions_angstrom": {"Ge": [[6.507, 1.836, 10.243], [13.697, 12.408, 11.198], [11.588, 11.292, 1.808], [2.542, 9.606, 12.385], [0.655, 12.032, 2.668], [3.253, 6.777, 9.384], [2.539, 5.299, 12.122], [9.739, 7.044, 10.794], [8.503, 3.729, 5.313], [8.543, 7.216, 0.399], [2.337, 6.955, 2.87], [4.265, 11.896, 5.872], [6.008, 1.426, 6.389], [8.458, 10.776, 1.281], [10.625, 9.085, 8.079], [10.821, 4.488, 3.441], [6.948, 0.738, 13.723], [11.397, 12.599, 9.14], [8.285, 3.971, 12.574], [3.569, 9.797, 3.014]], "Se": [[2.821, 11.658, 1.728], [1.393, 0.478, 11.143], [6.483, 4.071, 11.051], [2.193, 9.406, 7.927], [6.333, 1.93, 1.894], [9.167, 3.621, 7.59], [5.397, 0.574, 11.937], [9.679, 9.277, 4.325], [1.864, 8.778, 4.306], [10.242, 4.813, 11.508], [9.049, 1.799, 13.304], [6.85, 12.087, 0.175], [0.936, 13.347, 4.612], [11.454, 9.172, 5.806], [7.393, 8.752, 1.888], [4.03, 1.974, 2.055], [11.18, 4.819, 1.108], [12.628, 8.27, 9.061], [2.566, 7.208, 7.168], [9.814, 2.359, 3.885], [9.04, 7.35, 8.528], [0.255, 10.627, 12.665], [4.419, 0.342, 5.033], [0.516, 6.33, 1.518], [4.926, 1.584, 8.493], [0.464, 3.964, 12.262], [5.255, 8.087, 9.578], [11.739, 8.282, 11.21], [8.021, 8.09, 12.044], [13.626, 11.906, 8.865], [9.106, 5.847, 4.393], [11.352, 0.61, 7.574], [3.346, 4.531, 9.88], [1.853, 11.615, 5.956], [5.385, 10.369, 4.396], [3.587, 3.876, 0.471], [0.383, 2.561, 2.064], [11.452, 13.211, 11.426], [9.586, 11.056, 8.854], [12.811, 4.797, 4.704], [10.883, 7.129, 0.957], [5.498, 11.471, 7.862], [8.025, 0.23, 6.227], [2.556, 4.95, 4.104], [7.468, 5.148, 0.732], [4.166, 7.876, 1.707], [10.398, 10.405, 13.755], [1.634, 7.494, 10.993], [8.656, 0.878, 9.945], [3.328, 11.252, 10.67], [12.794, 13.261, 1.397], [13.201, 9.964, 2.856], [2.043, 0.634, 13.391], [6.157, 3.522, 5.242], [9.624, 11.582, 3.385]], "Si": [[9.228, 1.362, 7.804], [1.559, 2.854, 0.079], [4.148, 9.995, 9.018], [0.562, 4.614, 3.03]]}}, "run_times": ["a learned potential's quench at 0.5 K/ps in LAMMPS, 4 melts to a run, 4 runs (400 atoms): 5,611 to 8,355 s each on 4 vCPUs (AMD EPYC).", "a learned potential's quench of 6 small cells in LAMMPS (80 atoms): 217 s on 4 vCPUs (AMD EPYC).", "r²SCAN-D3 relaxation, 6 runs (79 to 81 atoms): 85 to 638 s each on 16 vCPUs (AMD EPYC, Intel Xeon).", "r²SCAN-D3 single point, 6 runs (79 to 81 atoms): 10 to 27 s each on 16 vCPUs (AMD EPYC, Intel Xeon).", "HSE06 single point, 6 runs (79 to 81 atoms): 30 to 48 s each on 16 vCPUs (AMD EPYC, Intel Xeon)."]}